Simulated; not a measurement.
{"material": "Cmcm CaTi₂O₄(001) on P6₃/m Ca₅P₃O₁₂F(10-11)", "family": "metals on semiconductors and insulators", "design": {"substrate": "Ca5P3O12F", "film": "CaTi2O4", "fit": 1}, "method": "One abrupt interface between two stoichiometric slabs in vacuum, at 0 K, with the film strained to the substrate. Indices are on the axes of each space group's standard setting. Each crystal was relaxed beforehand in r²SCAN+rVV10 in VASP. The learned potential PET-MAD ranked its faces and endings, and with D3 chose the arrangement, and but for magnetic metals and some other magnets set the film's thinning and inner displacements and each slab's far face, which DFT holds as they are. r²SCAN+rVV10 in our DFT code (PAW, 480 eV, dipole correction) relaxed up to 6 Å on each side of the interface, and the same atoms of each slab alone, for up to three pairs of endings. The values are those of the pair with the highest work of separation less the cost of its two cuts, which is the potential's less what the bare slabs gain in DFT. Band edges are those of the unstrained bulk crystals in HSE06, plus any spin–orbit shift from r²SCAN in VASP, lined up by the atoms' potentials in each slab's middle, and followed to the interface along any field there.", "check_against_measurements": {"summary": "The barriers were compared with published measurements on 249 pairs, whatever face was measured and with a pair's two barriers related by its measured gap, and were 0.45 eV off for electrons and 0.53 for holes (root mean square), with the largest misses on wide gaps. Their differences between two substrates under one metal beat predicting none, though for electrons only narrowly without the gaps of over 5 eV, but those between two metals on one substrate didn't: they were 0.44 eV off against 0.38, though 70% of those measured at 0.2 eV or more had the right sign. The works were compared with those of 62 pairs, mostly from liquid drops on ceramics or glass and then raised by 28% (the median by which the solid metals' calculated surface energies exceed their liquids' measured surface tensions), and were 0.76 J/m² too high on average, most of all on nitrides, SiC and diamond, and their differences were worse than predicting none (1.04 against 0.54 J/m²). The dipole is unchecked. Where two metals' barriers were calculated to differ by 0.65 eV or more, the measured difference was typically a third of that, so a ranking of metals is the calculation's, and may not hold in real contacts. The 25 electron barriers that were calculated at 0.6 eV or less, with 1.5 eV or more for holes, were 0.5 eV too low on average. About a fifth of the library was added after this comparison: most of its magnets, ordered alloys and semimetals, every crystal of over 24 atoms, and those with Pr, Nd or a noble gas. Eleven electron barriers with those metals, seven of them Cr's, were then 0.77 eV off, or 0.43 without Cr on BN, which was 2.2 eV too low. Three more were stopped unfinished.", "properties": {"electron barrier": {"bar": "missed, with an error in a change of substrate of 0.63 eV, against a bar of 0.40 and 1.31 for predicting no change", "least_change_taken_as_resolved": "0.65 eV"}, "hole barrier": {"bar": "missed, with an error in a change of substrate of 0.80 eV, against a bar of 0.40 and 1.71 for predicting no change", "least_change_taken_as_resolved": "0.8 eV"}}, "failed": {"a barrier's change between two metals on one substrate": "an error of 0.44 eV, against a bar of 0.40 and 0.38 for predicting no change", "work of separation": "an error in a change of 1.04 J/m², against a bar of 0.45 and 0.54 for predicting no change"}}, "known_limit": "Against measurements of liquid metals on crystals with a gap, this method's works of separation did worse than predicting no change. They are those of ideal, clean faces, and can be many times the measured ones, above all on diamond, SiC and nitrides.", "warnings": ["Only those faces of Ca₅P₃O₁₂F that have small cells were tried, so it may have one of lower energy.", "Nothing tests how far the two crystals would react in time, or whether this interface could be grown. Other faces, endings or oxygen contents can give very different values."], "caution": "Some of these results are doubtful; see the notes after them.", "substrate": {"formula": "Ca5P3O12F", "space_group": "P6_3/m", "lattice_lengths_A": [9.32, 9.32, 6.859], "face": "(10-11)", "cells_in_the_ending": 1, "outer_planes_before_relaxing": "O, Ca at 0.4 Å, O₂ at 0.9 Å, CaPO at 1.3 Å (the cut goes through a plane of Ca₂, and leaves it partly filled, with Ca)", "on_the_relaxed_bare_face": "each element's outermost atom lies at a depth of 0.0 Å for O, 0.8 Å for Ca, 1.2 Å for F and 1.2 Å for P", "hse06_gap_eV": 7.54, "r2scan_rvv10_gap_without_spin_orbit_coupling_eV": 6.38, "spin_orbit_coupling_included": false, "bare_ionisation_energy_eV": 7.38, "bare_electron_affinity_eV": -0.16}, "film": {"formula": "CaTi2O4", "space_group": "Cmcm", "lattice_lengths_A": [3.07, 9.7, 10.027], "face": "(001)", "cells_in_the_ending": 1, "outer_planes_before_relaxing": "O, Ti at 0.4 Å, O at 1.1 Å, Ti at 1.7 Å", "on_the_relaxed_bare_face": "each element's outermost atom lies at a depth of 0.0 Å for O, 0.6 Å for Ti and 3.7 Å for Ca", "note": "The lattice lengths are the unstrained crystal's, and the bare levels the strained film's.", "bare_work_function_eV": 2.85}, "fit": "7 cells of CaTi₂O₄(001) on 1 of Ca₅P₃O₁₂F(10-11), with [010] along [1-210], in 98.7 Å² and 315 atoms; the film is strained by −1.4% and −3.9% in the plane and +2.6% along its normal", "values": {"electron_barrier_eV": 2.15, "hole_barrier_eV": 5.4, "work_of_separation_J_per_m2": 1.02, "shortest_distance_across_A": 2.0, "interface_dipole_eV": 0.86}, "standard_errors": {}, "definitions": {"electron_barrier_eV": "The substrate's conduction edge less the Fermi level.", "hole_barrier_eV": "The Fermi level less the substrate's valence edge.", "work_of_separation_J_per_m2": "The energy to part the interface into two relaxed slabs, with the film still strained.", "shortest_distance_across_A": "The shortest distance between an atom of the substrate and one of the film.", "interface_dipole_eV": "How far joining raises the film's levels against the substrate's, from where a common vacuum level puts them."}, "search": ["the learned potential PET-MAD, with D3's dispersion, relaxed 64 placings of 2 pairs of endings, and has a work of separation of 1.25 J/m² for this one", "Ca₅P₃O₁₂F ends, before relaxing and in one cell of its face, in O, Ca at 0.4 Å, O₂ at 0.9 Å, CaPO at 1.3 Å (the cut goes through a plane of Ca₂, and leaves it partly filled, with Ca)", "CaTi₂O₄ ends, before relaxing and in one cell of its face, in O, Ti at 0.4 Å, O at 1.1 Å, Ti at 1.7 Å"], "other_endings": ["in the same DFT with CaTi₂O₄ ending in CaO, O at 1.4 Å, Ti at 1.9 Å, O at 2.5 Å, which ranks 0.13 J/m² behind: electron barrier 1.61 eV, hole barrier 5.94 eV, dipole +1.49 eV and work of separation 0.89 J/m², with a bare work function of 2.94 eV for CaTi₂O₄ and Ca–O nearest across (its joined cell's furthest atom, of O, moved 1.28 Å; less sure, for a rearranged joined cell and a rearranged bare slab)"], "bonding": "shortest distance across 2.00 Å (Ti–O, the film's atom first); contacts within 1.17 times their covalent radii and 0.7 Å of both atoms' shortest: Ti–O 4.1 per nm² at 2.00–2.27 Å, Ti–F 1.0 per nm² at 2.15 Å, O–Ca 7.1 per nm² at 2.20–2.70 Å", "structure": {"cell_A": [[9.32, 0.0, 0.0], [4.66, 10.592, 0.0], [0.0, 0.0, 50.4]], "symbols": "O Ca O O P O Ca Ca F O O P O O O Ca O O P O Ca Ca O P O O Ca O O O P O O F Ca Ca O P O O O Ca Ca O O O P O Ca Ca F O O P O O O Ca O O P O Ca Ca O P O O Ca O O O P O O F Ca Ca O P O O O Ca Ca O O O P O Ca Ca F O O P O O O Ca O O P O Ca Ca O P O O Ca O O O P O O F Ca Ca O P O O O Ca Ca O O O P O Ca Ca F O O P O O O Ca O O P O Ca Ca O P O O Ca O O O P O O F Ca Ca O P O O Ca O Ca O O Ti O Ti O Ca O O Ti O Ti O Ca O O Ti O Ti O Ca O O Ti O Ti O Ca O O Ti O Ti O Ca O O Ti O Ti O Ca O O Ti O Ti O Ca O O Ti O Ti O Ca O O Ti O Ti O Ca O O Ti O Ti O Ca O O Ti O Ti O Ca O O Ti O Ti O Ca O O Ti O Ti O Ca O O Ti O Ti O Ca O O Ti O Ti O Ca O O Ti O Ti O Ca O O Ti O Ti O Ca O O Ti O Ti O Ca O O Ti O Ti O Ca O O Ti O Ti O Ca O O Ti O Ti O", "substrate_atoms": 168, "positions_from_the_learned_potential_A": [[0.75, 0.37, 7.01], [13.19, 9.45, 7.78], [7.76, 10.39, 7.95], [9.15, 5.1, 8.09], [1.67, 0.18, 8.22], [7.36, 7.01, 8.14], [9.13, 2.87, 8.38], [11.49, 6.14, 8.85], [4.15, 7.11, 8.18], [5.38, 1.01, 8.92], [5.62, 9.68, 9.13], [8.39, 6.19, 8.88], [7.94, 0.85, 8.84], [6.86, 3.05, 9.09], [11.66, 8.7, 9.22], [9.26, 9.43, 9.29], [1.6, 1.49, 9.08], [9.55, 7.12, 9.39], [6.69, 1.57, 9.44], [2.02, 4.14, 9.95], [5.87, 7.46, 9.9], [3.62, 2.23, 10.06], [7.71, 5.69, 10.19], [11.91, 8.41, 10.72], [9.18, 3.08, 10.73], [7.64, 8.57, 10.93], [9.35, 0.66, 10.9], [6.77, 1.43, 10.98], [12.08, 6.88, 10.9], [10.63, 8.87, 11.43], [10.52, 3.68, 11.18], [3.86, 0.29, 11.22], [13.17, 9.11, 11.25], [4.71, 3.88, 11.25], [7.02, 3.85, 11.36], [9.24, 6.99, 11.79], [2.02, 2.56, 11.85], [7.71, 9.75, 11.91], [10.3, 4.85, 12.15], [5.47, 6.74, 12.18], [6.33, 10.27, 12.32], [3.49, 5.33, 12.6], [5.87, 0.15, 12.74], [7.65, 5.85, 13.06], [8.53, 9.31, 13.13], [8.44, 0.65, 13.15], [6.24, 6.3, 13.44], [7.44, 2.95, 13.48], [4.66, 9.06, 13.53], [2.38, 1.58, 13.93], [4.66, 1.62, 13.97], [10.1, 7.02, 14.05], [5.45, 5.14, 14.09], [8.23, 1.81, 14.13], [3.32, 7.12, 14.14], [11.31, 9.22, 14.31], [2.67, 4.0, 14.37], [9.32, 4.79, 14.41], [6.27, 7.47, 14.44], [9.59, 2.37, 14.61], [11.32, 7.73, 14.66], [6.54, 10.27, 15.19], [5.75, 3.15, 15.27], [8.23, 8.47, 15.29], [7.44, 1.35, 15.36], [2.66, 3.89, 15.9], [4.39, 9.24, 15.95], [7.71, 4.15, 16.12], [4.66, 6.83, 16.15], [11.31, 7.62, 16.19], [2.67, 2.39, 16.25], [10.66, 4.5, 16.42], [5.75, 9.81, 16.43], [8.53, 6.47, 16.47], [3.88, 4.6, 16.51], [9.32, 9.99, 16.59], [11.6, 10.04, 16.63], [9.32, 2.56, 17.03], [6.54, 8.67, 17.08], [7.74, 5.32, 17.12], [0.88, 0.38, 17.41], [5.45, 2.3, 17.43], [6.33, 5.77, 17.49], [3.47, 0.89, 17.85], [10.51, 6.29, 17.94], [7.65, 1.41, 18.29], [8.53, 4.87, 18.36], [3.78, 6.8, 18.37], [6.24, 1.85, 18.67], [12.1, 9.1, 18.71], [4.66, 4.62, 18.76], [7.04, 7.73, 19.16], [9.32, 7.77, 19.2], [10.1, 2.57, 19.28], [5.45, 0.7, 19.31], [3.57, 7.96, 19.36], [3.32, 2.68, 19.37], [11.31, 4.78, 19.53], [7.33, 10.15, 19.59], [9.32, 0.35, 19.63], [6.27, 3.03, 19.67], [4.93, 8.52, 19.84], [2.0, 3.29, 19.89], [6.54, 5.83, 20.42], [10.41, 9.3, 20.5], [8.23, 4.02, 20.51], [12.1, 7.5, 20.59], [7.32, 10.04, 21.13], [4.39, 4.8, 21.18], [12.37, 10.3, 21.35], [4.66, 2.39, 21.38], [1.99, 3.18, 21.42], [7.33, 8.54, 21.48], [1.34, 0.06, 21.64], [5.75, 5.37, 21.66], [8.53, 2.03, 21.7], [3.88, 0.16, 21.73], [9.32, 5.55, 21.81], [11.6, 5.6, 21.85], [4.66, 8.71, 22.25], [6.54, 4.22, 22.31], [7.74, 0.88, 22.34], [5.54, 6.53, 22.64], [10.11, 8.65, 22.76], [6.32, 1.35, 22.75], [8.17, 7.1, 23.0], [1.23, 1.8, 23.15], [12.28, 7.52, 23.37], [8.47, 0.49, 23.66], [3.56, 2.12, 23.7], [10.97, 8.05, 23.9], [3.13, 4.58, 24.04], [4.69, 0.07, 23.89], [7.32, 3.27, 24.16], [9.58, 3.54, 24.22], [5.3, 8.52, 24.82], [10.09, 6.91, 24.5], [3.65, 3.27, 24.72], [7.79, 8.96, 24.52], [1.47, 0.25, 25.18], [7.42, 5.65, 24.67], [4.89, 6.05, 24.7], [11.09, 9.15, 25.0], [5.13, 3.48, 25.13], [6.51, 9.34, 25.3], [6.61, 0.93, 27.01], [10.68, 5.03, 25.65], [12.97, 10.1, 26.02], [2.7, 3.05, 25.93], [7.5, 5.46, 26.19], [4.29, 0.4, 26.16], [3.26, 6.64, 25.96], [9.33, 8.41, 26.5], [6.77, 9.11, 26.81], [8.01, 4.02, 26.46], [6.05, 5.56, 26.71], [5.16, 0.66, 27.39], [3.79, 8.2, 27.9], [8.31, 6.5, 26.93], [9.31, 0.71, 28.02], [2.2, 1.12, 27.21], [6.17, 3.48, 27.78], [9.57, 10.01, 28.29], [3.03, 6.88, 27.44], [4.56, 1.91, 28.14], [10.84, 6.88, 27.59], [6.05, 7.31, 28.1], [3.85, 5.74, 28.16], [4.0, 0.83, 43.39], [0.92, 0.84, 43.36], [2.93, 2.35, 42.04], [1.54, 0.83, 41.61], [5.06, 3.86, 40.89], [3.89, 2.35, 40.23], [2.54, 0.83, 39.84], [1.53, 2.34, 38.36], [4.44, 2.35, 38.36], [2.53, 0.83, 36.88], [3.9, 2.34, 36.46], [5.05, 3.87, 35.79], [1.55, 0.85, 35.12], [2.92, 2.37, 34.7], [3.92, 0.85, 33.22], [1.02, 0.85, 33.23], [2.91, 2.34, 31.78], [1.54, 0.83, 31.26], [5.04, 3.86, 30.54], [3.81, 2.32, 30.06], [2.56, 0.8, 29.56], [13.32, 9.91, 43.39], [10.24, 9.91, 43.36], [7.59, 0.83, 42.04], [10.86, 9.91, 41.61], [9.72, 2.35, 40.89], [8.55, 0.83, 40.23], [11.86, 9.91, 39.84], [6.19, 0.83, 38.36], [9.1, 0.84, 38.36], [11.85, 9.91, 36.88], [8.56, 0.83, 36.46], [9.71, 2.35, 35.79], [10.87, 9.93, 35.12], [7.58, 0.86, 34.7], [13.26, 9.95, 33.24], [10.32, 9.94, 33.26], [7.6, 0.88, 31.73], [10.89, 9.96, 31.35], [9.67, 2.36, 30.7], [8.52, 0.85, 29.95], [11.88, 9.97, 29.68], [8.66, 8.4, 43.39], [5.58, 8.4, 43.36], [7.59, 9.91, 42.04], [6.2, 8.4, 41.61], [5.06, 0.83, 40.89], [8.55, 9.91, 40.23], [7.2, 8.4, 39.84], [6.19, 9.91, 38.36], [9.1, 9.91, 38.36], [7.19, 8.39, 36.88], [8.56, 9.91, 36.46], [5.05, 0.84, 35.79], [6.21, 8.42, 35.12], [7.58, 9.94, 34.7], [8.57, 8.43, 33.23], [5.68, 8.41, 33.2], [7.55, 9.92, 31.75], [6.2, 8.44, 31.29], [4.98, 0.84, 30.81], [8.55, 9.91, 30.06], [7.32, 8.38, 29.6], [4.0, 6.89, 43.39], [10.24, 6.89, 43.36], [12.25, 8.4, 42.04], [10.86, 6.89, 41.61], [5.06, 9.91, 40.89], [3.89, 8.4, 40.23], [11.86, 6.89, 39.84], [10.85, 8.4, 38.36], [4.44, 8.4, 38.36], [11.85, 6.88, 36.88], [3.9, 8.4, 36.46], [5.05, 9.92, 35.79], [10.87, 6.9, 35.12], [12.24, 8.42, 34.7], [3.96, 6.9, 33.26], [10.28, 6.9, 33.31], [12.24, 8.45, 31.85], [10.85, 6.91, 31.44], [4.99, 9.92, 30.65], [13.03, 8.47, 30.08], [11.84, 6.94, 29.88], [8.66, 5.37, 43.39], [5.58, 5.37, 43.36], [7.59, 6.89, 42.04], [6.2, 5.37, 41.61], [9.72, 8.4, 40.89], [8.55, 6.89, 40.23], [7.2, 5.37, 39.84], [6.19, 6.88, 38.36], [9.1, 6.89, 38.36], [7.19, 5.37, 36.88], [8.56, 6.88, 36.46], [9.71, 8.41, 35.79], [6.21, 5.39, 35.12], [7.58, 6.91, 34.7], [8.57, 5.38, 33.26], [5.68, 5.38, 33.2], [7.54, 6.89, 31.79], [6.18, 5.39, 31.24], [9.66, 8.42, 30.85], [8.53, 6.86, 30.2], [7.26, 5.38, 29.5], [4.0, 3.86, 43.39], [10.24, 3.86, 43.36], [2.93, 5.37, 42.04], [10.86, 3.86, 41.61], [5.06, 6.89, 40.89], [3.89, 5.37, 40.23], [2.54, 3.86, 39.84], [10.85, 5.37, 38.36], [4.44, 5.38, 38.36], [2.53, 3.85, 36.88], [3.9, 5.37, 36.46], [5.05, 6.89, 35.79], [10.87, 3.88, 35.12], [2.92, 5.4, 34.7], [3.94, 3.87, 33.26], [10.31, 3.86, 33.26], [2.92, 5.36, 31.84], [10.88, 3.84, 31.33], [5.04, 6.93, 30.54], [3.74, 5.36, 30.07], [2.54, 3.82, 29.65], [8.66, 2.35, 43.39], [5.58, 2.35, 43.36], [7.59, 3.86, 42.04], [6.2, 2.35, 41.61], [9.72, 5.37, 40.89], [8.55, 3.86, 40.23], [7.2, 2.35, 39.84], [6.19, 3.86, 38.36], [9.1, 3.86, 38.36], [7.19, 2.34, 36.88], [8.56, 3.86, 36.46], [9.71, 5.38, 35.79], [6.21, 2.36, 35.12], [7.58, 3.88, 34.7], [8.59, 2.35, 33.23], [5.68, 2.36, 33.21], [7.54, 3.89, 31.8], [6.21, 2.35, 31.29], [9.69, 5.38, 30.82], [8.48, 3.9, 30.2], [7.28, 2.44, 29.54]], "relaxed_positions_A": [[0.75, 0.37, 7.01], [13.19, 9.45, 7.78], [7.76, 10.39, 7.95], [9.15, 5.1, 8.09], [1.67, 0.18, 8.22], [7.36, 7.01, 8.14], [9.13, 2.87, 8.38], [11.49, 6.14, 8.85], [4.15, 7.11, 8.18], [5.38, 1.01, 8.92], [5.62, 9.68, 9.13], [8.39, 6.19, 8.88], [7.94, 0.85, 8.84], [6.86, 3.05, 9.09], [11.66, 8.7, 9.22], [9.26, 9.43, 9.29], [1.6, 1.49, 9.08], [9.55, 7.12, 9.39], [6.69, 1.57, 9.44], [2.02, 4.14, 9.95], [5.87, 7.46, 9.9], [3.62, 2.23, 10.06], [7.71, 5.69, 10.19], [11.91, 8.41, 10.72], [9.18, 3.08, 10.73], [7.64, 8.57, 10.93], [9.35, 0.66, 10.9], [6.77, 1.43, 10.98], [12.08, 6.88, 10.9], [10.63, 8.87, 11.43], [10.52, 3.68, 11.18], [3.86, 0.29, 11.22], [13.17, 9.11, 11.25], [4.71, 3.88, 11.25], [7.02, 3.85, 11.36], [9.24, 6.99, 11.79], [2.02, 2.56, 11.85], [7.71, 9.75, 11.91], [10.3, 4.85, 12.15], [5.47, 6.74, 12.18], [6.33, 10.27, 12.32], [3.49, 5.33, 12.6], [5.87, 0.15, 12.74], [7.65, 5.85, 13.06], [8.53, 9.31, 13.13], [8.44, 0.65, 13.15], [6.24, 6.3, 13.44], [7.44, 2.95, 13.48], [4.66, 9.06, 13.53], [2.38, 1.58, 13.93], [4.66, 1.62, 13.97], [10.1, 7.02, 14.05], [5.45, 5.14, 14.09], [8.23, 1.81, 14.13], [3.32, 7.12, 14.14], [11.31, 9.22, 14.31], [2.67, 4.0, 14.37], [9.32, 4.79, 14.41], [6.27, 7.47, 14.44], [9.59, 2.37, 14.61], [11.32, 7.73, 14.66], [6.54, 10.27, 15.19], [5.75, 3.15, 15.27], [8.23, 8.47, 15.29], [7.44, 1.35, 15.36], [2.66, 3.89, 15.9], [4.39, 9.24, 15.95], [7.71, 4.15, 16.12], [4.66, 6.83, 16.15], [11.31, 7.62, 16.19], [2.67, 2.39, 16.25], [10.66, 4.5, 16.42], [5.75, 9.81, 16.43], [8.53, 6.47, 16.47], [3.88, 4.6, 16.51], [9.32, 9.99, 16.59], [11.6, 10.04, 16.63], [9.32, 2.56, 17.03], [6.54, 8.67, 17.08], [7.74, 5.32, 17.12], [0.88, 0.38, 17.41], [5.45, 2.3, 17.43], [6.33, 5.77, 17.49], [3.47, 0.89, 17.85], [10.51, 6.29, 17.94], [7.65, 1.41, 18.29], [8.53, 4.87, 18.36], [3.78, 6.8, 18.37], [6.24, 1.85, 18.67], [12.1, 9.1, 18.71], [4.66, 4.62, 18.76], [7.04, 7.73, 19.16], [9.32, 7.77, 19.2], [10.1, 2.57, 19.28], [5.45, 0.7, 19.31], [3.57, 7.96, 19.36], [3.32, 2.68, 19.37], [11.31, 4.78, 19.53], [7.33, 10.15, 19.59], [9.32, 0.35, 19.63], [6.27, 3.03, 19.67], [4.93, 8.52, 19.84], [2.0, 3.29, 19.89], [6.54, 5.83, 20.42], [10.41, 9.3, 20.5], [8.23, 4.02, 20.51], [12.1, 7.5, 20.59], [7.32, 10.04, 21.13], [4.39, 4.8, 21.18], [12.37, 10.3, 21.35], [4.66, 2.39, 21.38], [1.99, 3.18, 21.42], [7.33, 8.54, 21.48], [1.34, 0.06, 21.64], [5.75, 5.37, 21.66], [8.53, 2.03, 21.7], [3.88, 0.16, 21.73], [9.32, 5.55, 21.81], [11.6, 5.6, 21.85], [4.66, 8.71, 22.25], [6.54, 4.22, 22.31], [7.74, 0.88, 22.34], [5.54, 6.53, 22.64], [10.12, 8.67, 22.73], [6.32, 1.35, 22.73], [8.17, 7.1, 23.04], [1.22, 1.8, 23.24], [12.29, 7.54, 23.35], [8.47, 0.49, 23.65], [3.57, 2.15, 23.65], [10.96, 8.05, 23.88], [3.09, 4.61, 23.98], [4.69, 0.08, 23.93], [7.25, 3.22, 24.23], [9.52, 3.51, 24.23], [5.32, 8.51, 24.73], [10.09, 6.9, 24.42], [3.61, 3.32, 24.68], [7.81, 8.97, 24.49], [1.47, 0.22, 25.2], [7.38, 5.58, 24.6], [4.88, 6.08, 24.72], [11.06, 9.14, 25.0], [5.06, 3.56, 25.12], [6.51, 9.31, 25.28], [6.6, 0.92, 26.89], [10.65, 5.09, 25.69], [12.95, 10.09, 26.14], [2.63, 3.06, 25.85], [7.51, 5.41, 26.13], [4.25, 0.44, 26.14], [3.23, 6.63, 25.96], [9.3, 8.4, 26.56], [6.8, 8.99, 26.76], [7.84, 3.94, 26.43], [6.11, 5.71, 26.7], [5.17, 0.71, 27.35], [3.8, 8.24, 27.84], [8.54, 6.33, 26.74], [9.34, 0.71, 27.99], [2.21, 1.16, 27.24], [6.11, 3.69, 27.99], [9.58, 10.06, 28.25], [3.06, 6.9, 27.45], [4.6, 1.97, 28.09], [10.86, 6.91, 27.61], [6.02, 7.32, 28.22], [3.92, 5.79, 28.15], [4.01, 0.87, 43.41], [0.93, 0.87, 43.38], [2.94, 2.38, 42.06], [1.55, 0.87, 41.63], [5.07, 3.89, 40.91], [3.91, 2.38, 40.25], [2.55, 0.87, 39.85], [1.54, 2.38, 38.38], [4.46, 2.38, 38.38], [2.54, 0.86, 36.9], [3.91, 2.38, 36.48], [5.06, 3.9, 35.81], [1.56, 0.88, 35.14], [2.93, 2.4, 34.72], [3.92, 0.89, 33.23], [1.02, 0.88, 33.24], [2.92, 2.39, 31.8], [1.54, 0.86, 31.29], [5.08, 3.87, 30.48], [3.78, 2.35, 30.05], [2.56, 0.84, 29.53], [13.33, 9.95, 43.41], [10.25, 9.95, 43.38], [7.6, 0.87, 42.06], [10.87, 9.95, 41.63], [9.73, 2.38, 40.91], [8.57, 0.87, 40.25], [11.87, 9.95, 39.85], [6.2, 0.86, 38.38], [9.12, 0.87, 38.38], [11.86, 9.94, 36.9], [8.57, 0.86, 36.48], [9.72, 2.39, 35.81], [10.88, 9.96, 35.14], [7.59, 0.89, 34.72], [13.27, 9.98, 33.26], [10.32, 9.98, 33.28], [7.6, 0.92, 31.76], [10.87, 10.01, 31.37], [9.67, 2.4, 30.73], [8.52, 0.88, 29.97], [11.87, 10.02, 29.67], [8.67, 8.43, 43.41], [5.59, 8.43, 43.38], [7.6, 9.95, 42.06], [6.21, 8.43, 41.63], [5.07, 0.87, 40.91], [8.57, 9.95, 40.25], [7.21, 8.43, 39.85], [6.2, 9.94, 38.38], [9.12, 9.95, 38.38], [7.2, 8.43, 36.9], [8.57, 9.94, 36.48], [5.06, 0.87, 35.81], [6.22, 8.45, 35.14], [7.59, 9.97, 34.72], [8.57, 8.47, 33.25], [5.68, 8.46, 33.23], [7.57, 9.97, 31.77], [6.22, 8.48, 31.31], [5.0, 0.91, 30.8], [8.56, 9.97, 30.07], [7.39, 8.42, 29.55], [4.01, 6.92, 43.41], [10.25, 6.92, 43.38], [12.26, 8.43, 42.06], [10.87, 6.92, 41.63], [5.07, 9.95, 40.91], [3.91, 8.43, 40.25], [11.87, 6.92, 39.85], [10.86, 8.43, 38.38], [4.46, 8.44, 38.38], [11.86, 6.91, 36.9], [3.91, 8.43, 36.48], [5.06, 9.95, 35.81], [10.88, 6.94, 35.14], [12.25, 8.46, 34.72], [3.97, 6.94, 33.26], [10.28, 6.93, 33.32], [12.23, 8.49, 31.87], [10.84, 6.94, 31.45], [5.02, 9.95, 30.64], [13.02, 8.53, 30.09], [11.85, 6.99, 29.88], [8.67, 5.41, 43.41], [5.59, 5.41, 43.38], [7.6, 6.92, 42.06], [6.21, 5.41, 41.63], [9.73, 8.43, 40.91], [8.57, 6.92, 40.25], [7.21, 5.41, 39.85], [6.2, 6.92, 38.38], [9.12, 6.92, 38.38], [7.2, 5.4, 36.9], [8.57, 6.92, 36.48], [9.72, 8.44, 35.81], [6.22, 5.42, 35.14], [7.59, 6.94, 34.72], [8.55, 5.42, 33.26], [5.68, 5.42, 33.23], [7.54, 6.93, 31.8], [6.18, 5.43, 31.24], [9.68, 8.46, 30.86], [8.55, 6.9, 30.2], [7.29, 5.43, 29.44], [4.01, 3.89, 43.41], [10.25, 3.9, 43.38], [2.94, 5.41, 42.06], [10.87, 3.89, 41.63], [5.07, 6.92, 40.91], [3.91, 5.41, 40.25], [2.55, 3.89, 39.85], [10.86, 5.4, 38.38], [4.46, 5.41, 38.38], [2.54, 3.89, 36.9], [3.91, 5.4, 36.48], [5.06, 6.93, 35.81], [10.88, 3.91, 35.14], [2.93, 5.43, 34.72], [3.96, 3.91, 33.28], [10.31, 3.9, 33.28], [2.93, 5.39, 31.86], [10.88, 3.87, 31.37], [5.06, 7.0, 30.53], [3.77, 5.4, 30.11], [2.55, 3.85, 29.65], [8.67, 2.38, 43.41], [5.59, 2.38, 43.38], [7.6, 3.89, 42.06], [6.21, 2.38, 41.63], [9.73, 5.41, 40.91], [8.57, 3.89, 40.25], [7.21, 2.38, 39.85], [6.2, 3.89, 38.38], [9.12, 3.9, 38.38], [7.2, 2.37, 36.9], [8.57, 3.89, 36.48], [9.72, 5.41, 35.81], [6.22, 2.4, 35.14], [7.59, 3.92, 34.72], [8.59, 2.39, 33.25], [5.68, 2.4, 33.23], [7.54, 3.91, 31.81], [6.23, 2.39, 31.3], [9.69, 5.4, 30.86], [8.5, 3.94, 30.18], [7.31, 2.46, 29.52]], "largest_force_eV_per_A": 0.031}, "notes_on_the_results": {"warnings": ["Ca₅P₃O₁₂F's bare levels, and so the dipole, are those of its partly filled plane, and may be far from a real surface's. So may the line-up, where the crystals hardly bond.", "The joined cell has rearranged, moving an atom of O in Ca₅P₃O₁₂F by 1.8 Å, and another search could end elsewhere.", "Alone, the slab of Ca₅P₃O₁₂F has rearranged, moving an atom of F by 1.3 Å. Its bare levels are that slab's, and the work is measured against it."]}, "run_times": ["structure search with the learned potential PET-MAD and D3 (315 atoms): 1,211 s on 16 vCPUs (AMD EPYC).", "r²SCAN+rVV10 potentials and edges of a bulk crystal in our DFT code (42 atoms): 20 s on 16 vCPUs (AMD EPYC).", "HSE06 band edges of a bulk crystal in our DFT code (42 atoms): 17 s on 60 vCPUs (AMD EPYC).", "r²SCAN+rVV10 relaxation of a slab in our DFT code, 3 runs (168 to 315 atoms): 112 to 3,706 s each on 16 vCPUs (AMD EPYC, Intel Xeon).", "r²SCAN+rVV10 single point of a slab in our DFT code (315 atoms): 488 s on 60 vCPUs (Intel Xeon).", "r²SCAN+rVV10 single point of a slab in our DFT code (168 atoms): 354 s on 16 vCPUs (Intel Xeon).", "r²SCAN+rVV10 relaxation of a slab in our DFT code, 4 runs (147 to 315 atoms): 558 to 9,835 s each on 16 vCPUs (Intel Xeon).", "r²SCAN+rVV10 single point of a slab in our DFT code, 2 runs (147 atoms): 1,052 to 1,104 s each on 16 vCPUs (Intel Xeon).", "r²SCAN+rVV10 single point of a slab in our DFT code (315 atoms): 3,624 s on 60 vCPUs (Intel Xeon)."]}